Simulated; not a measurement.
{"film": "amorphous In–Ga oxide (In:Ga = 3:1)", "defect": "one H in an oxygen vacancy", "series": "Single H atoms in oxygen vacancies in amorphous In–Ga oxide (In:Ga = 3:1), from site to site", "method": "Plane-wave PAW DFT in our DFT code, at the one k-point (¼, ¼, ¼) and at the film's own fixed lattice. r²SCAN found the structures, with the middle of a smooth cutoff at 330 eV in the searches and then at 540 eV. HSE06, DD-PBE0 and HISS are single points at those structures, at 510 eV. DD-PBE0 has 1/ε∞ = 0.255 of exact exchange, by the film's calculated ε∞, and HISS is a double range-separated hybrid. An even number of electrons was relaxed without spin, and then tested for a lower magnetic state in r²SCAN, but in the hybrids only at saddles with a narrow gap. \"HSE06, relaxed\" is no single point, but has each structure converged again in HSE06. At each charge DFT relaxed starting structures about the site, and for a full shell that stayed there a learned potential proposed more. The lowest form at the site was taken, which needn't be the lowest in the cell. Where hops were searched, it then settled, step by step, into any lower minimum that it reaches with its electrons kept, either over less than 0.2 eV or, if that minimum is no hop away, by a way no higher than its lowest hop. Values are for the settled form unless they say otherwise. Only forms with the H on metal were searched, and a hydroxyl beside trapped electrons may lie lower. Further electrons count as the defect's if a metal within 4.2 Å of the H has a good share of them, so their trap may be a new bond beside it. Some starts at −1 moved metals or an O by 1 to 3 Å to make room for one, and how fast such a form arises is unknown. The learned potential followed up only the first round of those starts, and only where that gave a new or lower form. A hop moves an O or H by over 1.5 Å to another site, or changes what an H is bonded to. It keeps any trapped electrons at every minimum and saddle on its way, and in r²SCAN has a barrier back of at least 0.15 eV. Its barrier is r²SCAN's highest saddle over the start, with no zero-point energy or correction for images. Where it has several, those within 0.1 eV of that one were tested too, and some lower ones, as where its prefactor is large. Its rate adds the waiting time over any of them that lengthens the wait by a quarter or more in some method. An untested one may still be the slowest. A rate is along that one way, and counts no time in any minimum but the start. A hop's end may fall further. A single hop may be undone, so these aren't the activation energies of diffusion. Climbing-image nudged elastic bands (NEBs) ran towards the likeliest neighbouring minima. A saddle was sought at each hump, and any that converged was relaxed down both sides, until saddles, or NEBs with no hump, joined the two ends, or a few rounds had run. The lowest hops found are given, with each sort of end in turn. Rates are from harmonic transition-state theory with quantum modes and no thermal expansion, times Skodje and Truhlar's tunnelling factor for a parabolic barrier. A prefactor is one saddle's rate divided by exp(−barrier/kT), so it includes the zero-point energy, which the barrier leaves out. Every method's rate has r²SCAN's prefactor, in which any other mode within 15 cm⁻¹ of zero counts as 15. The modes are the whole cell's, at the lower cutoff. Structures and charges are r²SCAN's. In, Ga and Zn count as bonded to O within 2.65, 2.35 and 2.5 Å, and to H within 2.45, 2.2 and 2.25. A bond to O is broken or made if it passes that by 0.15 Å on both sides. Coordinates are in Å from the O, the vacant site, the H or the middle of two H.", "film's_making": "The film is modelled by 8 cubic, periodic and stoichiometric cells of 180 atoms, with no surface and no hydrogen of their own. A learned potential cooled each from a melt, at 10 K/ps from 1,900 to 700 K, at no pressure. r²SCAN relaxed the cells to zero pressure, though a cube keeps a shear stress of about 1 GPa, and aged them: it put a vacancy (neutral, and +2) or a proton at each O, or a hydride beside each metal atom, relaxed, undid that and relaxed again, and kept any form that was over 0.04 eV lower with no O–O or metal–metal bond. A wider search can still find lower ones. A sputtered or ALD film isn't made so, and its structure may differ.", "known_errors": "At 34 sites r²SCAN's search was repeated with twice the effort and another seed. Of their 50 lowest barriers, 37 stayed within 0.05 eV. The rest moved by a median of 24%, and three several-fold, mostly as the defect began in another form. At the full cutoff and with opposite finite differences, 12 hops' r²SCAN prefactors moved by 0.08 of a decade (root mean square; 20%), but the harmonic approximation itself wasn't tested. Converged again in cells eight times as large, in r²SCAN at the lower cutoff, 61 barriers moved by 0.10 eV (root mean square; 12% of their mean), and most where the defect rearranges the film widely. Nine more had saddles whose filled level lay over r²SCAN's conduction edge or within 0.3 eV of it, and at least four of those ionised. Even with their electrons kept at the defect, the nine fell by 25% on average (17% in HSE06 at those structures), and two by over 75%. At the same structures, 31 r²SCAN barriers differed in VASP by 0.05 eV (root mean square; 6%). Against the RPA at the same structures, 36 barriers of defects with H were on average 12% lower in r²SCAN, and 7 to 8% in HSE06 and DD-PBE0, while HISS's scattered by 12%. For 24 of bare vacancies, the root mean square difference was 5% in HSE06 and DD-PBE0, 10% in r²SCAN and 14% in HISS.", "lab_check": "We found no measured barrier or rate that is known to be this defect's, so these values are unchecked. Models of films' anneals and transistors' drift that were built on like calculations have missed their tests against measurements.", "cell": {"atoms": "In54 Ga18 O108", "side_Å": 13.21, "film's_density_g/cm³": 6.51}, "site": "cell 5, site 89 (In4), an O that was chosen at random, apart from its cell's others", "charges": [{"charge": "+1", "start": {"vacant_O_site_in_the_perfect_film": {"its_metals_(and_how_many_O_each_has)": "In at 2.15 Å (5 O), In at 2.16 Å (6 O), In at 2.17 Å (6 O), In at 2.21 Å (6 O)", "Bader_charge_e": -1.3, "electron's_potential_energy_over_the_mean_at_O_eV": -0.45}, "hydrogen_is": "H on metal", "hydrogen": [{"nearest_O_Å": 2.604, "its_metals": "In at 1.97 Å (5 O), In at 2.12 Å (5 O), In at 2.38 Å (5 O)", "Bader_charge_e": -0.51}]}, "search": "52 relaxations at neighbouring places, 45 NEBs and 49 saddles", "hops": [{"hop": "from H on metal to a hydroxyl", "saddles_on_the_way": 1, "H_moves_Å": [2.02], "film's_change": {"furthest_move": "O by 0.81 Å", "move_over_0.5_Å": "2 O and 1 In", "bonds_broken": "4 In–O", "bonds_made": "4 In–O"}, "saddle": {"its_unstable_mode_moves_most": "H", "hydrogen": [{"nearest_O_Å": 1.457, "its_metals": "In at 1.93 Å (5 O), In at 2.23 Å (5 O)", "Bader_charge_e": -0.06}], "atoms_within_3.5_Å_of_the_moving_H_xyz": "H 0.00 0.00 0.00; O 1.23 -0.62 -0.48; In -0.45 1.59 1.00; In -0.56 -0.86 -1.98; O 1.29 0.67 2.04; O -1.18 -2.23 -0.64; Ga 2.59 -0.31 0.93; In 1.87 1.41 -1.73; O -1.00 -1.60 2.22; O 0.66 2.77 -0.58; O 0.14 0.94 -2.78; In 0.24 -2.87 0.79; In -2.70 -0.68 1.42; O 1.97 -1.96 2.02; O -2.18 2.67 0.06", "imaginary_wavenumber_cm⁻¹": 1326}, "end": {"hydrogen_is": "a hydroxyl", "hydrogen": [{"nearest_O_Å": 0.97, "next_O_Å": 2.33, "between_those_O_Å": 2.74, "nearest_O's_metals": "Ga at 2.01 Å (6 O), In at 2.42 Å (6 O), In at 2.47 Å (6 O), In at 2.49 Å (5 O)", "Bader_charge_e": 0.54}], "trapped_electrons": {"of_the_highest_filled_level": "In with 4 O has 17% (and gains 0.66 e), In with 5 O has 9% (and gains 0.34 e)", "closest_of_those_metals": "In–In at 3.00 Å, against 3.27 in the perfect film"}}, "end_over_the_start_eV": {"r²SCAN": 0.37, "HSE06": 0.23, "DD-PBE0": 0.25, "HISS": 0.39, "HSE06, relaxed": 0.22}, "barrier_eV": {"r²SCAN": 1.44, "HSE06": 1.54, "DD-PBE0": 1.56, "HISS": 1.85, "HSE06, relaxed": 1.54}, "barrier's_range_across_methods": {"eV": 0.41, "percent_of_their_mean": 26}, "zero-point_change_eV": -0.08, "rates": {"100 °C": {"prefactor_THz": 4100.0, "log10_of_the_rate_per_second": {"r²SCAN": -3.8, "HSE06": -5.2, "DD-PBE0": -5.5, "HISS": -9.4, "HSE06, relaxed": -5.1}, "range_in_decades": 5.6, "H's_rate_over_D's": 3.6}, "250 °C": {"prefactor_THz": 1400.0, "log10_of_the_rate_per_second": {"r²SCAN": 1.3, "HSE06": 0.3, "DD-PBE0": 0.1, "HISS": -2.7, "HSE06, relaxed": 0.3}, "range_in_decades": 4.0, "H's_rate_over_D's": 2.0}, "400 °C": {"prefactor_THz": 950.0, "log10_of_the_rate_per_second": {"r²SCAN": 4.2, "HSE06": 3.5, "DD-PBE0": 3.3, "HISS": 1.1, "HSE06, relaxed": 3.5}, "range_in_decades": 3.1, "H's_rate_over_D's": 1.7}}}, {"hop": "from H on metal to a hydroxyl", "saddles_on_the_way": 2, "H_moves_Å": [2.93], "film's_change": {"furthest_move": "In by 0.85 Å", "move_over_0.5_Å": "2 In and 1 O", "bonds_broken": "5 In–O", "bonds_made": "3 In–O and 1 Ga–O"}, "saddle": {"its_unstable_mode_moves_most": "H", "hydrogen": [{"nearest_O_Å": 1.523, "its_metals": "In at 1.91 Å (4 O)", "Bader_charge_e": -0.07}], "atoms_within_3.5_Å_of_the_moving_H_xyz": "H 0.00 0.00 0.00; O 0.74 0.93 -0.96; In 0.01 -1.90 0.24; In 2.43 0.45 0.32; O -1.86 1.24 -1.16; O -0.87 -1.81 -1.76; O 1.36 1.60 1.66; In -0.60 0.07 -2.64; In -2.67 0.40 0.65; In -0.45 2.73 -0.38; O 2.01 -1.55 1.17; O -1.59 1.45 2.11; In 0.12 0.63 3.04", "imaginary_wavenumber_cm⁻¹": 1179}, "end": {"hydrogen_is": "a hydroxyl", "hydrogen": [{"nearest_O_Å": 0.977, "next_O_Å": 1.88, "between_those_O_Å": 2.68, "nearest_O's_metals": "In at 2.16 Å (5 O), In at 2.25 Å (5 O), In at 2.37 Å (6 O)", "Bader_charge_e": 0.58}], "trapped_electrons": {"of_the_highest_filled_level": "In with 4 O has 14% (and gains 0.54 e), In with 5 O has 11% (and gains 0.37 e), In with 5 O has 6% (and gains 0.22 e)", "closest_of_those_metals": "In–In at 3.06 Å, against 3.27 in the perfect film"}}, "end_over_the_start_eV": {"r²SCAN": 0.04, "HSE06": -0.08, "DD-PBE0": -0.06, "HISS": 0.14, "HSE06, relaxed": -0.08}, "barrier_eV": {"r²SCAN": 1.55, "HSE06": 1.66, "DD-PBE0": 1.68, "HISS": 1.97, "HSE06, relaxed": 1.67}, "barrier's_range_across_methods": {"eV": 0.43, "percent_of_their_mean": 25}, "zero-point_change_eV": -0.08, "rates": {"100 °C": {"prefactor_THz": 1200.0, "log10_of_the_rate_per_second": {"r²SCAN": -5.8, "HSE06": -7.3, "DD-PBE0": -7.6, "HISS": -11.5, "HSE06, relaxed": -7.5}, "range_in_decades": 5.7, "H's_rate_over_D's": 2.7}, "250 °C": {"prefactor_THz": 520.0, "log10_of_the_rate_per_second": {"r²SCAN": -0.2, "HSE06": -1.3, "DD-PBE0": -1.5, "HISS": -4.3, "HSE06, relaxed": -1.4}, "range_in_decades": 4.1, "H's_rate_over_D's": 1.8}, "400 °C": {"prefactor_THz": 380.0, "log10_of_the_rate_per_second": {"r²SCAN": 3.0, "HSE06": 2.2, "DD-PBE0": 2.0, "HISS": -0.2, "HSE06, relaxed": 2.1}, "range_in_decades": 3.2, "H's_rate_over_D's": 1.6}}}, {"hop": "from H on metal to a hydroxyl", "saddles_on_the_way": 2, "H_moves_Å": [2.58], "film's_change": {"furthest_move": "O by 1.27 Å", "move_over_0.5_Å": "2 O, 3 In and 1 Ga", "bonds_broken": "6 In–O and 1 Ga–O", "bonds_made": "6 In–O and 1 Ga–O"}, "saddle": {"its_unstable_mode_moves_most": "H", "hydrogen": [{"nearest_O_Å": 1.443, "next_O_Å": 2.62, "between_those_O_Å": 2.78, "nearest_O's_metals": "In at 2.05 Å (4 O), In at 2.17 Å (6 O), In at 2.33 Å (6 O)", "its_metals": "In at 2.10 Å (5 O), In at 2.14 Å (4 O)", "Bader_charge_e": -0.16}], "atoms_within_3.5_Å_of_the_moving_H_xyz": "H 0.00 0.00 0.00; O 0.27 -1.37 -0.35; In -1.34 0.00 1.62; In 1.06 -0.22 -1.84; O 0.36 -0.98 2.40; O -2.30 -1.47 0.26; In 0.86 2.37 1.10; O 2.80 0.37 -0.88; In 1.62 -2.39 1.00; In -1.84 2.21 -1.11; O -2.78 1.46 0.85; O -0.69 1.88 2.72; In -1.26 -3.01 -0.99", "imaginary_wavenumber_cm⁻¹": 1431}, "end": {"hydrogen_is": "a hydroxyl", "hydrogen": [{"nearest_O_Å": 1.051, "next_O_Å": 1.43, "between_those_O_Å": 2.47, "nearest_O's_metals": "In at 2.15 Å (3 O), In at 2.22 Å (6 O), In at 2.30 Å (5 O)", "Bader_charge_e": 0.62}], "trapped_electrons": {"of_the_highest_filled_level": "In with 3 O has 22% (and gains 0.77 e), In with 5 O has 8% (and gains 0.23 e), In with 5 O has 7% (and gains 0.23 e)", "closest_of_those_metals": "In–In at 3.12 Å, against 3.64 in the perfect film"}}, "end_over_the_start_eV": {"r²SCAN": -0.26, "HSE06": -0.29, "DD-PBE0": -0.28, "HISS": -0.06, "HSE06, relaxed": -0.28}, "barrier_eV": {"r²SCAN": 1.55, "HSE06": 1.66, "DD-PBE0": 1.68, "HISS": 1.97, "HSE06, relaxed": 1.67}, "barrier's_range_across_methods": {"eV": 0.42, "percent_of_their_mean": 25}, "zero-point_change_eV": -0.09, "rates": {"100 °C": {"prefactor_THz": 4600.0, "log10_of_the_rate_per_second": {"r²SCAN": -5.3, "HSE06": -6.8, "DD-PBE0": -7.0, "HISS": -11.0, "HSE06, relaxed": -6.9}, "range_in_decades": 5.7, "H's_rate_over_D's": 5.4}, "250 °C": {"prefactor_THz": 980.0, "log10_of_the_rate_per_second": {"r²SCAN": 0.1, "HSE06": -1.0, "DD-PBE0": -1.2, "HISS": -4.0, "HSE06, relaxed": -1.1}, "range_in_decades": 4.1, "H's_rate_over_D's": 2.2}, "400 °C": {"prefactor_THz": 620.0, "log10_of_the_rate_per_second": {"r²SCAN": 3.2, "HSE06": 2.3, "DD-PBE0": 2.2, "HISS": 0.0, "HSE06, relaxed": 2.3}, "range_in_decades": 3.2, "H's_rate_over_D's": 1.8}}}]}], "note_on_the_runs": "A run of rough relaxations has up to four, with the time of all and the steps of the longest.", "run_times": ["rough r²SCAN relaxations of a search, in our DFT code, 18 runs (180 atoms): 326 to 800 s each on 8 vCPUs (AMD EPYC, Intel Xeon).", "rough r²SCAN bands, with their saddles and descents, in our DFT code, 45 runs (180 atoms): 109 to 2,035 s each on 8 vCPUs (AMD EPYC).", "r²SCAN saddle search and single point, in our DFT code, 3 runs (180 atoms): 210 to 291 s each on 8 vCPUs (AMD EPYC).", "single points in HSE06, DD-PBE0, HISS, with the search for lower states, in our DFT code, 6 runs (180 atoms): 39 to 105 s each on one H200.", "HSE06 saddle search and single point, in our DFT code, 3 runs (180 atoms): 30 s each on one H200.", "r²SCAN relaxation and single point, in our DFT code, 3 runs (180 atoms): 187 to 285 s each on 8 vCPUs (AMD EPYC).", "HSE06 relaxation and single point, in our DFT code, 3 runs (180 atoms): 22 to 31 s each on one H200.", "the whole cell's rough r²SCAN force constants, by finite differences, in our DFT code, 4 runs (180 atoms): 183 to 201 s each on one H200."]}